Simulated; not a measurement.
{"material": "amorphous Si₃₆Al₂₇La₂₀Y₁₇ oxide", "family": "silicate, aluminate and oxynitride glasses", "design": {"Al": 27, "Mg": 0, "Sr": 0, "La": 20, "Y": 17, "Sc": 0, "Ta": 0, "Ti": 0, "nitrogen": 0}, "nominal_atomic_percent": {"Si": 13.43, "Al": 10.07, "La": 7.46, "Y": 6.34, "O": 62.69}, "method": "One small cell of this glass, which a learned potential quenched from the melt. r²SCAN in the DFT code relaxed the atoms without spin, in a cell whose volume the potential had set, and HSE06 was run on the result. A gap lies between a cell's highest filled and lowest empty levels at Γ, so tail and defect states count. The formation energy is from the elements' crystals and O₂ and N₂ molecules, with no correction. The quench is many orders of magnitude faster than any real melt's, and the glass has no hydrogen or pores, so a deposited film may be denser or lighter. This composition may crystallise or unmix when it is really melted.", "check_against_measurements": "None of these values has been checked against measurements.", "atoms_in_the_cell": {"Al": 7, "La": 6, "O": 49, "Si": 11, "Y": 5}, "shows_crystalline_order": false, "formation_energy_ev_per_atom": -3.312, "r2scan_gap_ev": 4.752, "hse06_gap_ev": 5.897, "relaxation": {"converged": true, "steps": 6, "energy_change_ev": -0.084, "largest_force_left_ev_per_angstrom": 0.044}, "structure_from_the_learned_potential": {"cubic_cell_side_angstrom": 10.286, "positions_angstrom": {"Al": [[6.239, 6.894, 0.063], [8.831, 2.311, 5.295], [8.803, 0.196, 2.818], [8.089, 7.362, 2.424], [1.459, 5.91, 4.684], [4.03, 1.934, 8.167], [7.077, 0.119, 5.657]], "La": [[1.428, 8.564, 2.03], [1.915, 1.531, 3.795], [6.082, 4.536, 4.056], [9.168, 6.433, 9.19], [7.75, 1.545, 8.811], [5.495, 10.27, 2.152]], "O": [[5.588, 7.518, 5.977], [9.378, 4.691, 7.667], [7.804, 9.099, 2.378], [3.745, 3.185, 4.32], [8.16, 1.041, 4.224], [10.117, 0.419, 8.601], [0.09, 9.891, 3.325], [3.125, 2.811, 6.893], [5.17, 5.281, 1.977], [7.842, 1.581, 6.536], [5.441, 5.628, 9.458], [7.814, 3.416, 0.035], [5.218, 7.801, 1.22], [1.649, 1.85, 1.553], [7.693, 6.491, 0.941], [5.514, 2.503, 8.772], [3.227, 9.863, 2.976], [10.177, 6.101, 5.494], [0.275, 2.289, 5.513], [1.678, 7.622, 4.303], [3.646, 0.335, 7.528], [5.003, 4.555, 6.203], [9.781, 6.743, 2.511], [7.262, 6.778, 3.926], [7.797, 6.298, 6.436], [9.244, 4.061, 2.201], [2.019, 9.269, 9.082], [3.017, 3.997, 0.546], [6.761, 3.048, 2.33], [0.703, 5.357, 0.637], [1.23, 4.912, 3.253], [4.634, 8.564, 8.827], [4.3, 1.879, 1.094], [5.642, 10.139, 4.603], [8.029, 8.798, 5.485], [3.052, 8.045, 6.932], [10.188, 8.199, 7.736], [7.045, 7.826, 9.05], [6.551, 9.952, 7.427], [2.627, 1.973, 9.279], [2.536, 5.9, 8.982], [2.593, 5.205, 5.81], [8.369, 4.043, 5.186], [8.736, 1.438, 1.552], [1.631, 10.197, 5.713], [2.902, 6.536, 1.3], [4.219, 7.075, 3.599], [10.2, 8.462, 0.041], [6.396, 10.209, 10.012]], "Si": [[7.105, 7.429, 5.459], [2.317, 5.43, 0.188], [2.812, 2.323, 0.577], [3.291, 9.145, 8.075], [3.568, 3.896, 5.755], [0.356, 9.194, 8.951], [6.187, 9.185, 8.777], [0.075, 5.235, 2.195], [4.377, 6.674, 2.081], [8.206, 2.97, 1.563], [9.007, 5.196, 6.191]], "Y": [[4.294, 6.235, 7.596], [1.316, 1.415, 7.231], [3.827, 8.752, 4.928], [0.136, 8.608, 5.502], [5.533, 3.738, 0.365]]}}, "structure_relaxed_by_dft": {"cubic_cell_side_angstrom": 10.286, "positions_angstrom": {"Al": [[6.231, 6.909, 0.073], [8.828, 2.295, 5.287], [8.835, 0.181, 2.811], [8.087, 7.35, 2.412], [1.444, 5.901, 4.692], [4.031, 1.945, 8.162], [7.077, 0.107, 5.647]], "La": [[1.446, 8.553, 2.04], [1.928, 1.565, 3.784], [6.074, 4.538, 4.072], [9.199, 6.44, 9.17], [7.72, 1.541, 8.796], [5.499, 0.01, 2.16]], "O": [[5.592, 7.524, 5.97], [9.358, 4.664, 7.658], [7.838, 9.088, 2.376], [3.77, 3.209, 4.324], [8.168, 1.029, 4.205], [10.076, 0.403, 8.554], [0.133, 9.901, 3.336], [3.117, 2.798, 6.869], [5.173, 5.266, 2.003], [7.826, 1.573, 6.522], [5.411, 5.654, 9.474], [7.794, 3.386, 0.047], [5.234, 7.801, 1.267], [1.628, 1.869, 1.538], [7.687, 6.473, 0.93], [5.499, 2.55, 8.769], [3.232, 9.867, 2.981], [10.164, 6.08, 5.494], [0.271, 2.275, 5.511], [1.665, 7.621, 4.318], [3.721, 0.334, 7.506], [4.993, 4.564, 6.236], [9.78, 6.733, 2.507], [7.246, 6.775, 3.917], [7.794, 6.293, 6.434], [9.247, 4.048, 2.193], [2.01, 9.355, 9.029], [3.03, 3.997, 0.525], [6.769, 3.032, 2.355], [0.706, 5.35, 0.641], [1.224, 4.896, 3.263], [4.62, 8.558, 8.84], [4.289, 1.886, 1.114], [5.637, 10.15, 4.593], [8.033, 8.795, 5.475], [3.053, 8.052, 6.934], [10.199, 8.17, 7.755], [7.038, 7.833, 9.057], [6.554, 9.944, 7.425], [2.629, 1.949, 9.285], [2.5, 5.89, 8.976], [2.58, 5.188, 5.809], [8.36, 4.026, 5.177], [8.75, 1.432, 1.556], [1.659, 10.206, 5.754], [2.923, 6.531, 1.284], [4.187, 7.061, 3.607], [10.236, 8.492, 0.044], [6.378, 10.223, 10.006]], "Si": [[7.113, 7.428, 5.449], [2.321, 5.427, 0.185], [2.808, 2.326, 0.579], [3.299, 9.167, 8.061], [3.578, 3.906, 5.761], [0.355, 9.204, 8.936], [6.173, 9.186, 8.778], [0.071, 5.227, 2.199], [4.379, 6.664, 2.097], [8.202, 2.953, 1.566], [8.99, 5.181, 6.182]], "Y": [[4.292, 6.248, 7.615], [1.294, 1.43, 7.245], [3.839, 8.764, 4.935], [0.158, 8.638, 5.51], [5.536, 3.742, 0.374]]}}, "run_times": ["a learned potential's quench at 7 K/ps in LAMMPS, 4 melts to a run, 4 runs (402 atoms): 3,699 to 3,747 s each on 4 vCPUs (AMD EPYC).", "a learned potential's quench of 6 small cells in LAMMPS (83 atoms): 242 s on 4 vCPUs (AMD EPYC).", "r²SCAN relaxation, 6 runs (78 to 83 atoms): 34 to 95 s each on 16 vCPUs (AMD EPYC, Intel Xeon).", "r²SCAN single point, 6 runs (78 to 83 atoms): 6 to 26 s each on 16 vCPUs (AMD EPYC, Intel Xeon).", "HSE06 single point, 6 runs (78 to 83 atoms): 15 to 66 s each on 16 vCPUs (AMD EPYC, Intel Xeon)."]}